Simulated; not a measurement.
{"property": "energy of a planar fault in a random alloy", "host": "W", "host_structure": "bcc", "alloy": "W(1−x)Mo(x) at x = 0.25", "fault": "midpoint of the slip by 1/2[1 -1 1] on (1 1 0)", "series": ["The midpoint of the slip by 1/2[1 -1 1] on (1 1 0) in bcc W(1−x)Mo(x)"], "definition": "The energy is the excess over the same cell before it slips, for each unit of area. The midpoint lies at or near the top of the slip's barrier. It's the mean over six planes, each slipped in turn, with no atoms changing places, and so with no segregation. The alloy is taken as random, in the host's structure, and needn't be stable so.", "method": "r²SCAN, with plane waves and PAW, in a leaning periodic cell of 72 atoms with no vacuum, and one fault in its 13 Å. The cell is a special quasirandom one of our own making, with as many guests in each plane, annealed so that their pairs, and the changes in those on slipping, are near a random alloy's. Its volume and atoms were relaxed. After each slip the atoms and the cell's height relaxed again, with each atomic plane's centre held sideways. The plane waves faded out smoothly about a cutoff of 450 eV, with Gaussian smearing of 0.2 eV, and energies are taken to zero width. It was relaxed on 3×3×2 k-points, and its energy is on 6×5×4. The DFT code's search for lower electronic states ran on each final structure, on the coarser mesh, and included magnetic ones. PBEsol and RPBE repeated every slip as single points on r²SCAN's structures, at 330 and 330 eV. The structures were scaled by 0.995 for PBEsol and 1.009 for RPBE, which brings the pure host to that functional's own volume. There is no spin–orbit coupling, and no vibration or temperature. r²SCAN took 3 such cells, from different seeds, and the energy is their mean. The other methods took the first alone, and add r²SCAN's change from that to the mean. The details below are the first's.", "known_errors": "The energy of slip hasn't been checked against measurements. Denser k-meshes moved three metallic alloys' energies by about 2 mJ/m² or less, which is up to a third of a small one. Six pure metals in this short cell were within 3 mJ/m² of their own records, which is 16% for Ag. Dilute cells from different seeds can be alike, and then understate the error. ", "fault_energy_mJ_per_m2": {"r2SCAN": 1857, "PBEsol": 1750, "RPBE": 1631}, "agreement": "The methods agree on the sign. They span 226, or 13% of their mean size.", "by_cell_r2SCAN_mJ_per_m2": [1857, 1856, 1857], "by_slip_mJ_per_m2": {"r2SCAN": [1856, 1857, 1857, 1858, 1859, 1854], "PBEsol": [1750, 1750, 1750, 1752, 1753, 1747], "RPBE": [1630, 1631, 1631, 1632, 1633, 1628]}, "standard_deviation_of_single_slips_r2SCAN_mJ_per_m2": 1.6, "at_the_fault_r2SCAN": {"on_the_coarser_mesh_mJ_per_m2": 1851, "expansion_along_the_normal_ang": 0.2, "bonds_across_a_plane": {"Mo–Mo": {"count": 1.5, "mean_ang": 2.801}, "Mo–W": {"count": 9.0, "mean_ang": 2.799}, "W–W": {"count": 13.5, "mean_ang": 2.795}}}, "before_the_slip_r2SCAN": {"a_ang": 3.165, "a_over_the_host's": 0.9988, "bonds_in_the_cell": {"Mo–Mo": {"count": 17.0, "mean_ang": 2.739}, "Mo–W": {"count": 110.0, "mean_ang": 2.739}, "W–W": {"count": 161.0, "mean_ang": 2.742}}, "mean_bader_charges_e": {"W": -0.04, "Mo": 0.13}, "cell_ang": [[7.309, -5.168, 0.0], [1.827, 10.337, 0.0], [0.0, 0.0, 13.428]], "atoms_ang": ["W 0.919 1.291 1.121", "W 7.307 -1.292 1.118", "Mo 3.657 1.293 1.119", "W 2.742 3.877 1.123", "W 6.394 1.291 1.114", "W 5.484 3.878 1.122", "W 1.827 6.461 1.115", "Mo 8.223 3.876 1.119", "W 4.569 6.462 1.121", "Mo 1.825 -1.293 1.117", "W 5.484 -3.878 1.122", "W 4.562 -1.292 1.117", "W -0.002 -0.003 3.357", "W 6.399 -2.582 3.360", "W 2.739 0.001 3.355", "Mo 1.828 2.583 3.356", "W 5.482 0.003 3.354", "Mo 4.567 2.584 3.360", "W 0.917 5.168 3.357", "W 7.306 2.582 3.355", "Mo 3.655 5.168 3.357", "W 2.742 7.750 3.353", "W 6.393 5.169 3.360", "W 3.657 -2.581 3.359", "W 0.916 1.293 5.593", "Mo 7.310 -1.290 5.596", "Mo 3.656 1.292 5.593", "W 2.738 3.874 5.592", "W 6.397 1.292 5.598", "W 5.478 3.875 5.595", "W 1.830 6.460 5.596", "W 8.221 3.874 5.595", "Mo 4.568 6.460 5.595", "W 1.827 -1.294 5.594", "W 5.480 -3.877 5.596", "W 4.570 -1.287 5.597", "W -0.001 0.001 7.831", "W 6.398 -2.581 7.830", "W 2.739 -0.002 7.832", "W 1.831 2.586 7.833", "W 5.480 0.001 7.841", "Mo 4.568 2.582 7.831", "W 0.915 5.173 7.835", "Mo 7.308 2.585 7.834", "W 3.657 5.167 7.828", "W 2.739 7.752 7.840", "Mo 6.396 5.168 7.832", "W 3.654 -2.587 7.831", "W 0.915 1.289 10.071", "W 7.304 -1.293 10.071", "W 3.659 1.292 10.072", "W 2.740 3.879 10.070", "W 6.401 1.297 10.073", "W 5.481 3.879 10.068", "Mo 1.829 6.461 10.073", "W 8.225 3.875 10.071", "W 4.566 6.461 10.070", "Mo 1.828 -1.291 10.074", "W 5.481 -3.879 10.067", "Mo 4.564 -1.294 10.070", "W 0.000 -0.002 12.311", "W 6.393 -2.588 12.310", "W 2.741 0.000 12.313", "W 1.828 2.584 12.309", "W 5.480 -0.001 12.304", "W 4.572 2.585 12.310", "W 0.912 5.170 12.307", "Mo 7.313 2.587 12.310", "W 3.654 5.171 12.314", "Mo 2.743 7.754 12.307", "W 6.395 5.169 12.306", "Mo 3.651 -2.586 12.309"]}, "run_times": ["r²SCAN relaxation of the perfect crystal, in the DFT code (1 atoms): 11 s on 8 vCPUs (AMD EPYC).", "r²SCAN relaxation and single point of the perfect alloy, in the DFT code, 3 runs (72 atoms): 1,056 to 1,689 s each on 16 vCPUs (AMD EPYC, Intel Xeon).", "r²SCAN relaxation and single point of the alloy, slipped on one plane, in the DFT code, 18 runs (72 atoms): 586 to 1,620 s each on 16 vCPUs (AMD EPYC, Intel Xeon).", "PBEsol search for the perfect crystal's volume, in the DFT code (1 atoms): 5 s on 8 vCPUs (AMD EPYC).", "PBEsol single points on r²SCAN's structures, in the DFT code, 7 runs (72 atoms): 171 to 712 s each on 16 vCPUs (AMD EPYC, AMD EPYC 9755, Intel Xeon 6975P-C, Intel Xeon Platinum 8375C).", "RPBE search for the perfect crystal's volume, in the DFT code (1 atoms): 5 s on 8 vCPUs (AMD EPYC).", "RPBE single points on r²SCAN's structures, in the DFT code, 7 runs (72 atoms): 236 to 599 s each on 16 vCPUs (AMD EPYC 9755, AMD EPYC 9R45, Intel Xeon)."]}